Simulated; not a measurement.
{"material": "amorphous Al₄₁Sr₃₀Si₂₉ oxide", "family": "silicate, aluminate and oxynitride glasses", "design": {"Al": 41, "Mg": 0, "Sr": 30, "La": 0, "Y": 0, "Sc": 0, "Ta": 0, "Ti": 0, "nitrogen": 0}, "nominal_atomic_percent": {"Al": 16.43, "Sr": 12.02, "Si": 11.62, "O": 59.92}, "method": "One small cell of this glass, which a learned potential quenched from the melt. r²SCAN in the DFT code relaxed the atoms without spin, in a cell whose volume the potential had set, and HSE06 was run on the result. A gap lies between a cell's highest filled and lowest empty levels at Γ, so tail and defect states count. The formation energy is from the elements' crystals and O₂ and N₂ molecules, with no correction. The quench is many orders of magnitude faster than any real melt's, and the glass has no hydrogen or pores, so a deposited film may be denser or lighter. This composition may crystallise or unmix when it is really melted.", "check_against_measurements": "None of these values has been checked against measurements.", "atoms_in_the_cell": {"Al": 14, "O": 49, "Si": 9, "Sr": 10}, "shows_crystalline_order": false, "formation_energy_ev_per_atom": -3.178, "r2scan_gap_ev": 4.063, "hse06_gap_ev": 5.13, "relaxation": {"converged": true, "steps": 6, "energy_change_ev": -0.076, "largest_force_left_ev_per_angstrom": 0.037}, "structure_from_the_learned_potential": {"cubic_cell_side_angstrom": 10.547, "positions_angstrom": {"Al": [[10.2, 4.767, 2.973], [4.15, 0.193, 6.344], [10.428, 2.314, 8.048], [3.117, 2.455, 8.368], [6.455, 1.271, 1.667], [9.215, 0.209, 2.659], [4.029, 1.155, 3.299], [4.53, 3.266, 0.495], [8.608, 7.023, 6.119], [4.523, 5.34, 7.151], [8.868, 4.961, 8.49], [10.183, 8.086, 3.697], [6.64, 9.189, 7.452], [6.819, 9.504, 10.407]], "O": [[9.692, 2.059, 6.475], [10.002, 3.748, 8.956], [4.157, 1.124, 7.839], [10.2, 9.035, 8.256], [5.52, 7.056, 3.179], [7.78, 5.667, 9.658], [5.838, 3.776, 9.894], [5.182, 5.939, 8.701], [6.559, 8.459, 1.232], [0.356, 6.896, 9.761], [3.469, 3.996, 7.57], [8.581, 9.411, 10.268], [1.546, 2.05, 7.703], [3.082, 8.355, 8.807], [3.72, 6.814, 6.531], [1.007, 4.096, 1.968], [5.951, 8.958, 9.023], [1.142, 9.005, 3.594], [10.431, 6.505, 3.067], [2.947, 10.535, 2.449], [5.646, 2.807, 1.766], [3.127, 2.622, 2.827], [6.127, 0.564, 0.07], [8.186, 1.227, 1.718], [3.507, 4.577, 1.155], [5.877, 6.008, 0.773], [8.994, 0.895, 4.294], [0.289, 0.446, 1.986], [7.727, 4.055, 7.499], [5.599, 0.419, 2.927], [5.674, 4.69, 5.953], [7.969, 10.367, 7.876], [1.314, 7.436, 7.186], [7.197, 7.888, 6.489], [8.958, 9.016, 2.823], [8.793, 4.631, 1.943], [2.949, 9.365, 6.309], [9.703, 8.105, 5.353], [2.697, 5.016, 3.755], [5.754, 10.1, 6.271], [3.928, 1.287, 5.029], [3.429, 2.291, 10.099], [8.101, 5.568, 5.291], [9.882, 1.014, 9.159], [10.112, 3.495, 4.278], [7.608, 3.039, 5.07], [9.487, 6.439, 7.616], [3.89, 7.821, 1.191], [1.3, 0.939, 4.369]], "Si": [[1.446, 0.018, 3.071], [0.117, 7.446, 8.286], [5.381, 7.386, 1.589], [7.252, 4.375, 5.991], [9.141, 2.369, 4.972], [6.188, 5.366, 9.82], [2.583, 4.097, 2.436], [2.879, 8.021, 7.264], [9.171, 10.122, 8.947]], "Sr": [[6.446, 1.863, 8.33], [2.151, 3.015, 5.311], [3.104, 7.342, 3.924], [6.617, 4.687, 2.99], [2.78, 6.359, 10.142], [6.731, 9.153, 4.162], [9.922, 2.662, 0.717], [3.757, 10.159, 10.293], [8.99, 7.048, 0.917], [0.377, 10.162, 6.076]]}}, "structure_relaxed_by_dft": {"cubic_cell_side_angstrom": 10.547, "positions_angstrom": {"Al": [[10.194, 4.774, 2.967], [4.134, 0.176, 6.351], [10.43, 2.308, 8.041], [3.134, 2.452, 8.371], [6.449, 1.264, 1.665], [9.214, 0.222, 2.65], [4.037, 1.164, 3.318], [4.533, 3.264, 0.492], [8.598, 7.019, 6.121], [4.552, 5.346, 7.163], [8.87, 4.952, 8.497], [10.181, 8.094, 3.687], [6.598, 9.138, 7.468], [6.811, 9.506, 10.402]], "O": [[9.71, 2.09, 6.462], [9.993, 3.73, 8.972], [4.148, 1.085, 7.86], [10.193, 9.005, 8.243], [5.541, 7.067, 3.174], [7.794, 5.668, 9.669], [5.837, 3.786, 9.893], [5.211, 5.966, 8.699], [6.554, 8.471, 1.235], [0.354, 6.876, 9.754], [3.507, 3.999, 7.587], [8.573, 9.403, 10.25], [1.555, 2.063, 7.719], [3.065, 8.348, 8.799], [3.73, 6.814, 6.541], [1.011, 4.1, 1.976], [5.911, 8.969, 9.041], [1.128, 9.036, 3.631], [10.43, 6.518, 3.045], [2.944, 0.006, 2.467], [5.633, 2.797, 1.768], [3.138, 2.65, 2.877], [6.119, 0.568, 0.063], [8.184, 1.235, 1.704], [3.506, 4.569, 1.153], [5.88, 6.012, 0.774], [9.002, 0.911, 4.284], [0.295, 0.479, 2.013], [7.725, 4.077, 7.49], [5.606, 0.413, 2.939], [5.688, 4.706, 5.942], [7.941, 10.329, 7.86], [1.312, 7.398, 7.181], [7.168, 7.83, 6.525], [8.962, 9.026, 2.804], [8.792, 4.636, 1.936], [2.925, 9.345, 6.301], [9.646, 8.127, 5.33], [2.694, 5.061, 3.738], [5.717, 10.036, 6.271], [3.934, 1.282, 5.051], [3.447, 2.281, 10.099], [8.117, 5.57, 5.262], [9.876, 0.98, 9.118], [10.111, 3.511, 4.26], [7.611, 3.053, 5.061], [9.487, 6.424, 7.607], [3.89, 7.812, 1.208], [1.305, 0.97, 4.399]], "Si": [[1.452, 0.051, 3.1], [0.119, 7.422, 8.283], [5.389, 7.394, 1.59], [7.265, 4.39, 5.977], [9.156, 2.386, 4.961], [6.198, 5.372, 9.822], [2.589, 4.108, 2.441], [2.868, 8.009, 7.261], [9.15, 10.093, 8.913]], "Sr": [[6.435, 1.83, 8.323], [2.183, 3.042, 5.308], [3.133, 7.371, 3.911], [6.591, 4.663, 2.98], [2.797, 6.359, 10.146], [6.756, 9.159, 4.185], [9.952, 2.657, 0.736], [3.752, 10.153, 10.264], [8.976, 7.051, 0.921], [0.386, 10.173, 6.057]]}}, "run_times": ["a learned potential's quench at 7 K/ps in LAMMPS, 4 melts to a run, 4 runs (399 to 402 atoms): 3,981 to 4,744 s each on 4 vCPUs (AMD EPYC).", "a learned potential's quench of 6 small cells in LAMMPS (82 atoms): 264 s on 4 vCPUs (AMD EPYC).", "r²SCAN relaxation, 5 runs (78 to 82 atoms): 28 to 59 s each on 16 vCPUs (Intel Xeon).", "r²SCAN single point, 5 runs (78 to 82 atoms): 12 to 19 s each on 16 vCPUs (Intel Xeon).", "HSE06 single point, 5 runs (78 to 82 atoms): 28 to 37 s each on 16 vCPUs (Intel Xeon)."]}